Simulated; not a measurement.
{"series": "Adsorption of the compounds MCl4 on bare α-MoO₃(010)", "what_changes": "the central atom M", "about": "These values are gathered from the members' own records, and the series may have further members that aren't given here. A pair of members is compared in the methods that have both. The methods disagree on it if two put it in opposite orders, each by more than any stated margin, and it's otherwise too close to tell if one is within that margin. Signs are counted likewise. A percentage is null where the mean size is within the margin. Agreement between methods doesn't show that they're right.", "quantities": [{"quantity": "adsorption energy, in eV", "methods_and_checks": ["Plane-wave PAW DFT, with one adsorbate in a periodic slab's cell. A learned potential proposed the poses, r²SCAN+rVV10 relaxed the best, and the other functionals took its lowest structure, which they relaxed again on metals and left as it was elsewhere, so another form may be lower in them. Each value is for the lowest structure found in which the adsorbate stays whole, counted from the clean slab and the free adsorbate, and is negative for binding. A member that reacted in every start, or in effect in its lowest structure, is missing. Reactions weren't searched for and no barrier was calculated, so a member with no remark on a lower product may be only metastable too. Members can also differ in their cell, as each one's coverage shows, and unlike surfaces in their slab's thickness and in how fully they're ended."], "members": [{"member": "SiCl4", "note": "0.8 per nm²; no bond to the surface; its class is unchecked against measurements", "r²SCAN+rVV10": -0.34, "rev-vdW-DF2": -0.26, "RPBE-D3": -0.31, "HSE06-D3": -0.42, "ωB97M-V": -0.36}, {"member": "TiCl4", "note": "0.8 per nm²; no bond to the surface; its class is unchecked against measurements", "r²SCAN+rVV10": -0.38, "rev-vdW-DF2": -0.28, "RPBE-D3": -0.34, "HSE06-D3": -0.49, "ωB97M-V": -0.4}, {"member": "ZrCl4", "note": "0.8 per nm²; Zr bonded to the surface's O at 2.41 Å; its class is unchecked against measurements", "r²SCAN+rVV10": -0.62, "rev-vdW-DF2": -0.45, "RPBE-D3": -0.43, "HSE06-D3": -0.69, "ωB97M-V": -0.62}, {"member": "HfCl4", "note": "0.8 per nm²; Hf bonded to the surface's O at 2.36 Å; its class is unchecked against measurements", "r²SCAN+rVV10": -0.62, "rev-vdW-DF2": -0.44, "RPBE-D3": -0.4, "HSE06-D3": -0.68, "ωB97M-V": -0.61}], "agreement": {"margin": 0.05, "all methods": {"on_each_member's_sign": {"agree": 4, "disagree": 0}, "on_each_pair's_order": {"agree": 4, "disagree": 0, "too_close_to_tell": 2}}, "rev-vdW-DF2 against r²SCAN+rVV10": {"on_each_member's_sign": {"agree": 4, "disagree": 0}, "on_each_pair's_order": {"agree": 4, "disagree": 0, "too_close_to_tell": 2}, "mean_difference": 0.133, "mean_absolute_difference_as_percent_of_the_mean_size": 27.0, "mean_absolute_difference_in_changes_between_members_as_percent_of_their_mean_size": 34.3}, "RPBE-D3 against r²SCAN+rVV10": {"on_each_member's_sign": {"agree": 4, "disagree": 0}, "on_each_pair's_order": {"agree": 4, "disagree": 0, "too_close_to_tell": 2}, "mean_difference": 0.12, "mean_absolute_difference_as_percent_of_the_mean_size": 24.5, "mean_absolute_difference_in_changes_between_members_as_percent_of_their_mean_size": 66.7}, "HSE06-D3 against r²SCAN+rVV10": {"on_each_member's_sign": {"agree": 4, "disagree": 0}, "on_each_pair's_order": {"agree": 4, "disagree": 0, "too_close_to_tell": 2}, "mean_difference": -0.08, "mean_absolute_difference_as_percent_of_the_mean_size": 16.3, "mean_absolute_difference_in_changes_between_members_as_percent_of_their_mean_size": 14.8}, "ωB97M-V against r²SCAN+rVV10": {"on_each_member's_sign": {"agree": 4, "disagree": 0}, "on_each_pair's_order": {"agree": 4, "disagree": 0, "too_close_to_tell": 2}, "mean_difference": -0.0075, "mean_absolute_difference_as_percent_of_the_mean_size": 2.6, "mean_absolute_difference_in_changes_between_members_as_percent_of_their_mean_size": 10.2}}}]}